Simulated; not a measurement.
{"formula": "LiCe(CN2)2", "space_group": "P2_1/m", "property": "effective masses", "method": {"name": "r²SCAN without spin–orbit coupling or phonons, as the bare bands' conductivity masses, averaged over each edge's carriers at 300 K", "program": "The DFT code and BoltzTraP2 26.3.1"}, "notes": ["A carrier's mass is the harmonic mean over directions.", "The distance to the next band is the least at one k-point, among the states within 0.1 eV of the edge.", "The masses are averaged over magnetic domains.", "The moments are held in their order, which a real crystal may have lost at 300 K. Another order, even of nearly the same energy, can halve or double a heavy mass.", "Values are capped at 50 mₑ. A heavier mass is only rough, and the interpolation's noise can make it far too light.", "The remaining notes are on the crystal's structure and ground state.", "r²SCAN leaves the 4f electron of trivalent Ce at the Fermi level, which can make an insulator a metal. A partly filled 4f shell has several states in r²SCAN, and a calculation can end in one that is up to 0.1 eV per atom above the lowest.", "r²SCAN can choose the wrong magnetic order, or give one to a crystal that really has none."], "caution": "Some of these results are doubtful; see the notes after them.", "values": {"electron_mass_mₑ": 47, "electron_masses_by_direction_mₑ": {"along b": 38, "at 7° from the normal to the ab plane": 41, "at 7° from a": "over 50"}, "electron_density_of_states_mass_mₑ": 24, "effective_density_of_conduction_states_at_300_K_per_cm3": 3e+21, "distance_to_the_next_conduction_band_of_its_spin_eV": 0.0, "hole_mass_mₑ": "over 50", "hole_masses_by_direction_mₑ": {"at 4° from a": "over 50", "along b": "over 50", "at 4° from the normal to the ab plane": "over 50"}, "hole_density_of_states_mass_mₑ": 24, "effective_density_of_valence_states_at_300_K_per_cm3": 2.9e+21, "distance_to_the_next_valence_band_of_its_spin_eV": 0.02}, "structure": {"cell": {"a": 5.421, "b": 3.719, "c": 10.104, "beta": 100.9}, "sites": [["Li", "2e", 0.0908, 0.25, 0.3541], ["Ce", "2e", 0.5234, 0.25, 0.8071], ["C", "2e", 0.7175, 0.25, 0.4715], ["C", "2e", 0.9233, 0.25, 0.1096], ["N", "2e", 0.1478, 0.25, 0.1585], ["N", "2e", 0.6962, 0.25, 0.0661], ["N", "2e", 0.7012, 0.25, 0.3474], ["N", "2e", 0.7465, 0.25, 0.5939]], "relaxed_in": "r²SCAN", "starting_structure": "a guess, made by putting other elements into another crystal's structure, and relaxing or resizing it with learned potentials"}, "ground_state": {"method": "r²SCAN", "program": "dft", "energy_above_hull_meV_per_atom": 0, "magnetic_order": "antiferromagnetic", "kind_of_order_is_decided_in_this_method": false}, "notes_on_the_results": {"notes": ["Electrons: 38.2 mₑ along b, 41.4 at 7° from the normal to the ab plane and 72 at 7° from a, with a harmonic mean of 46.6. Their density-of-states mass, with all bands and valleys, is 24.0 mₑ. At the edge's own wavevector, the next band of its spin lies 0.05 eV higher. Among the states within 0.1 eV of the edge, that vertical distance falls to zero.", "Holes: 110 mₑ at 4° from a, 120 along b and 250 at 4° from the normal to the ab plane, with a harmonic mean of 140. Their density-of-states mass, with all bands and valleys, is 23.8 mₑ. At the edge's own wavevector, the next band of its spin lies 0.04 eV lower. Among the states within 0.1 eV of the edge, that vertical distance falls to about 0.02 eV.", "The gap of these bands, 0.96 eV, is well under HSE06's, 3.74, so their edges may be other states than the real ones, or have other shapes.", "The conduction band may be cerium's 4f, which r²SCAN misplaces.", "The magnetic cell is twice as large as the crystal's primitive cell. That folds the bands, so the next band can be the same one, brought from another wavevector.", "A check of the slopes at some points suggests that the interpolation makes the electrons about 10% too heavy.", "The remaining notes are on the crystal's structure and ground state.", "The magnetic order is undecided, since the states that were compared may fill their orbitals differently.", "In its magnetic order, a distortion strains the crystal by up to 0.4% and shifts atoms by up to 0.02 Å, which is averaged out in the structure that is given.", "Beside the open 4f shell of trivalent Ce, the gap in r²SCAN usually opens at the 4f levels, and one of this size was typically a third of HSE06's in our tests."], "on_the_method": {"known_error": "We have no test on magnets or on bands as narrow as its electrons' and holes', whose masses depend strongly on the functional, and whose real carriers often hop as small polarons."}}, "run_times": {"this_property": ["r²SCAN single point with band energies, 5 runs (32 atoms, 96 k-points, spin-polarised): from 68 s (bands at 1 k-point) to 3.7 min (bands at 320 k-points) on 16 vCPUs (Intel Xeon), summing to 11 min.", "BoltzTraP2, band interpolation and Boltzmann transport (32 atoms, 16 bands, 115 irreducible k-points): 5 s on 4 vCPUs (AMD EPYC).", "Together these used 2.8 vCPU-hours."]}}